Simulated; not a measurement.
{"material": "amorphous Al₅₇Si₄₃ oxynitride with 12% N", "family": "silicate, aluminate and oxynitride glasses", "design": {"Al": 57, "Mg": 0, "Sr": 0, "La": 0, "Y": 0, "Sc": 0, "Ta": 0, "Ti": 0, "nitrogen": 12}, "nominal_atomic_percent": {"Al": 21.77, "Si": 16.43, "O": 54.39, "N": 7.42}, "method": "One small cell of this glass, which a learned potential quenched from the melt. r²SCAN in the DFT code relaxed the atoms without spin, in a cell whose volume the potential had set, and HSE06 was run on the result. A gap lies between a cell's highest filled and lowest empty levels at Γ, so tail and defect states count. The formation energy is from the elements' crystals and O₂ and N₂ molecules, with no correction. The quench is many orders of magnitude faster than any real melt's, and the glass has no hydrogen or pores, so a deposited film may be denser or lighter. This composition may crystallise, unmix or lose nitrogen when it is really melted.", "check_against_measurements": "None of these values has been checked against measurements.", "atoms_in_the_cell": {"Al": 18, "N": 6, "O": 44, "Si": 13}, "shows_crystalline_order": false, "formation_energy_ev_per_atom": -2.754, "r2scan_gap_ev": 3.704, "hse06_gap_ev": 4.609, "relaxation": {"converged": true, "steps": 5, "energy_change_ev": -0.064, "largest_force_left_ev_per_angstrom": 0.054}, "structure_from_the_learned_potential": {"cubic_cell_side_angstrom": 10.026, "positions_angstrom": {"Al": [[0.141, 9.995, 1.941], [9.422, 4.795, 7.512], [2.795, 0.083, 9.913], [4.579, 8.19, 5.113], [9.402, 5.437, 0.424], [1.572, 2.611, 7.782], [7.827, 9.441, 4.399], [4.821, 1.44, 1.839], [8.957, 4.449, 3.603], [6.777, 6.609, 3.786], [8.32, 1.887, 3.043], [8.455, 0.141, 7.962], [4.06, 0.415, 7.371], [7.932, 8.139, 1.47], [0.381, 8.184, 9.444], [2.056, 5.258, 8.757], [7.84, 2.99, 8.612], [2.802, 3.224, 0.615]], "N": [[5.909, 5.775, 2.306], [1.216, 3.181, 9.602], [1.283, 7.243, 6.3], [8.925, 1.595, 8.981], [9.443, 8.71, 0.832], [1.258, 4.556, 7.165]], "O": [[0.654, 1.971, 6.453], [6.214, 8.032, 0.569], [5.704, 5.701, 9.452], [3.432, 1.587, 0.771], [4.462, 0.97, 3.479], [6.133, 3.17, 8.834], [6.95, 9.569, 8.579], [5.514, 6.646, 5.152], [9.945, 4.985, 2.097], [7.559, 3.563, 2.704], [5.436, 4.151, 4.384], [3.651, 8.144, 3.713], [1.936, 8.755, 8.682], [1.425, 9.406, 2.951], [4.468, 9.721, 8.998], [8.454, 3.411, 6.875], [9.516, 8.675, 7.894], [3.249, 5.439, 5.386], [2.772, 1.343, 8.057], [4.908, 1.283, 6.136], [8.804, 8.4, 5.393], [7.343, 8.147, 3.125], [6.943, 1.286, 4.096], [5.963, 9.285, 5.023], [8.334, 0.835, 6.274], [3.659, 8.742, 6.608], [9.195, 2.805, 4.415], [5.116, 4.724, 7.034], [3.108, 6.518, 8.105], [3.16, 8.842, 1.115], [5.13, 3.162, 1.867], [3.589, 4.217, 9.267], [0.981, 5.126, 4.314], [1.089, 0.59, 0.336], [8.923, 0.216, 3.239], [0.687, 6.3, 9.566], [2.429, 4.229, 2.031], [9.536, 1.937, 1.634], [6.041, 0.5, 0.988], [7.954, 6.392, 0.81], [8.723, 4.463, 9.149], [8.885, 6.314, 7.012], [1.902, 6.818, 2.391], [8.067, 5.662, 4.342]], "Si": [[6.278, 6.335, 0.766], [9.597, 7.657, 6.529], [5.135, 4.41, 8.632], [1.681, 5.58, 5.802], [4.836, 5.153, 5.519], [2.493, 7.829, 7.431], [2.57, 8.358, 2.544], [0.12, 1.925, 0.081], [5.908, 9.51, 9.779], [1.479, 5.319, 2.696], [5.49, 0.847, 4.694], [9.18, 2.194, 5.971], [5.974, 4.137, 2.798]]}}, "structure_relaxed_by_dft": {"cubic_cell_side_angstrom": 10.026, "positions_angstrom": {"Al": [[0.16, 9.998, 1.948], [9.423, 4.797, 7.529], [2.796, 0.099, 9.908], [4.578, 8.198, 5.101], [9.399, 5.434, 0.432], [1.58, 2.595, 7.766], [7.823, 9.451, 4.39], [4.807, 1.434, 1.854], [8.961, 4.448, 3.616], [6.79, 6.616, 3.772], [8.321, 1.883, 3.039], [8.461, 0.136, 7.969], [4.066, 0.412, 7.371], [7.964, 8.143, 1.474], [0.383, 8.177, 9.441], [2.04, 5.238, 8.754], [7.838, 2.98, 8.613], [2.799, 3.22, 0.621]], "N": [[5.905, 5.779, 2.306], [1.227, 3.194, 9.589], [1.272, 7.229, 6.312], [8.928, 1.587, 8.991], [9.474, 8.707, 0.839], [1.257, 4.54, 7.156]], "O": [[0.666, 1.948, 6.447], [6.226, 8.028, 0.571], [5.713, 5.689, 9.457], [3.433, 1.592, 0.775], [4.448, 0.986, 3.498], [6.126, 3.167, 8.821], [6.947, 9.581, 8.583], [5.515, 6.648, 5.139], [9.94, 4.992, 2.107], [7.563, 3.565, 2.703], [5.435, 4.155, 4.379], [3.657, 8.153, 3.702], [1.932, 8.748, 8.665], [1.429, 9.418, 2.97], [4.468, 9.739, 9.01], [8.476, 3.404, 6.89], [9.511, 8.668, 7.891], [3.245, 5.442, 5.37], [2.772, 1.324, 8.073], [4.915, 1.289, 6.145], [8.78, 8.388, 5.385], [7.337, 8.153, 3.116], [6.937, 1.292, 4.091], [5.96, 9.297, 5.016], [8.328, 0.838, 6.289], [3.66, 8.728, 6.611], [9.191, 2.802, 4.426], [5.112, 4.726, 7.026], [3.101, 6.503, 8.107], [3.144, 8.844, 1.109], [5.141, 3.157, 1.863], [3.589, 4.201, 9.25], [0.968, 5.124, 4.317], [1.099, 0.604, 0.341], [8.909, 0.215, 3.217], [0.679, 6.29, 9.556], [2.427, 4.243, 2.02], [9.547, 1.949, 1.636], [6.036, 0.496, 1.002], [7.956, 6.392, 0.82], [8.722, 4.448, 9.166], [8.882, 6.306, 7.01], [1.888, 6.833, 2.394], [8.075, 5.671, 4.335]], "Si": [[6.282, 6.34, 0.765], [9.583, 7.662, 6.527], [5.133, 4.413, 8.627], [1.677, 5.571, 5.8], [4.836, 5.162, 5.502], [2.491, 7.818, 7.429], [2.56, 8.376, 2.545], [0.127, 1.93, 0.084], [5.904, 9.514, 9.783], [1.474, 5.332, 2.693], [5.489, 0.862, 4.695], [9.193, 2.183, 5.981], [5.973, 4.142, 2.788]]}}, "run_times": ["a learned potential's quench at 7 K/ps in LAMMPS, 4 melts to a run, 4 runs (401 to 403 atoms): 4,603 to 5,220 s each on 4 vCPUs (AMD EPYC).", "a learned potential's quench of 6 small cells in LAMMPS (81 atoms): 275 s on 4 vCPUs (AMD EPYC).", "r²SCAN relaxation, 6 runs (76 to 84 atoms): 13 to 25 s each on 16 vCPUs (AMD EPYC).", "r²SCAN single point, 6 runs (76 to 84 atoms): 5 to 8 s each on 16 vCPUs (AMD EPYC).", "HSE06 single point, 6 runs (76 to 84 atoms): 10 to 19 s each on 16 vCPUs (AMD EPYC, Intel Xeon)."]}